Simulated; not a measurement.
{"series": "Covers on the 1.12 nm (111) film of RuAl (CsCl type) with both faces ending in Al", "what_changes": "the element on its upper face, at 6.5 atoms per nm²", "about": "These values are gathered from the members' own records, and the series may have further members that aren't given here. A pair of members is compared in the methods that have both. The methods disagree on it if two put it in opposite orders, each by more than any stated margin, and it's otherwise too close to tell if one is within that margin. Signs are counted likewise. A percentage is null where the mean size is within the margin. Agreement between methods doesn't show that they're right.", "quantities": [{"quantity": "the change in the ballistic conductance along [10-1], in % of the bare film's", "methods_and_checks": ["Plane-wave DFT in VASP, for perfect, free-standing cuts through the crystal, relaxed in r²SCAN, and scaled to each other method's lattice. The cover has one atom in each repeat of the bare film, or 6.5 per nm². It's perfectly ordered, so it changes the bands but scatters nothing. Its atoms lie 4.2 Å apart, in rows that are 3.7 Å apart and run at 0° to [10-1] and 90° to [1-21]. Sizes are nominal. The ballistic conductance counts the open channels at 300 K, and isn't a resistivity. It hasn't been checked against measurements."], "members": [{"member": "Cl", "r²SCAN": 6.0, "PBEsol": 5.0, "RPBE": 5.0}, {"member": "F", "r²SCAN": 2.0, "PBEsol": 2.0, "RPBE": 2.0}, {"member": "H", "r²SCAN": 8.0, "PBEsol": 6.0, "RPBE": 7.0}, {"member": "N", "note": "In r²SCAN the cover is unstable to its molecules at this coverage.", "r²SCAN": -13.0, "PBEsol": -16.0, "RPBE": -15.0}, {"member": "O", "r²SCAN": 6.0, "PBEsol": 7.0, "RPBE": 6.0}], "agreement": {"margin": 3.0, "all methods": {"on_each_member's_sign": {"agree": 4, "disagree": 0, "too_close_to_tell": 1}, "on_each_pair's_order": {"agree": 6, "disagree": 0, "too_close_to_tell": 4}}, "PBEsol against r²SCAN": {"on_each_member's_sign": {"agree": 4, "disagree": 0, "too_close_to_tell": 1}, "on_each_pair's_order": {"agree": 6, "disagree": 0, "too_close_to_tell": 4}, "mean_difference": -1.0, "mean_absolute_difference_as_percent_of_the_mean_size": 20.0, "mean_absolute_difference_in_changes_between_members_as_percent_of_their_mean_size": 21.7}, "RPBE against r²SCAN": {"on_each_member's_sign": {"agree": 4, "disagree": 0, "too_close_to_tell": 1}, "on_each_pair's_order": {"agree": 6, "disagree": 0, "too_close_to_tell": 4}, "mean_difference": -0.8, "mean_absolute_difference_as_percent_of_the_mean_size": 11.4, "mean_absolute_difference_in_changes_between_members_as_percent_of_their_mean_size": 10.9}}}, {"quantity": "the change in the ballistic conductance along [1-21], in % of the bare film's", "methods_and_checks": ["Plane-wave DFT in VASP, for perfect, free-standing cuts through the crystal, relaxed in r²SCAN, and scaled to each other method's lattice. The cover has one atom in each repeat of the bare film, or 6.5 per nm². It's perfectly ordered, so it changes the bands but scatters nothing. Its atoms lie 4.2 Å apart, in rows that are 3.7 Å apart and run at 0° to [10-1] and 90° to [1-21]. Sizes are nominal. The ballistic conductance counts the open channels at 300 K, and isn't a resistivity. It hasn't been checked against measurements."], "members": [{"member": "Cl", "r²SCAN": 15.0, "PBEsol": 14.0, "RPBE": 14.0}, {"member": "F", "r²SCAN": 9.0, "PBEsol": 8.0, "RPBE": 9.0}, {"member": "H", "r²SCAN": 15.0, "PBEsol": 11.0, "RPBE": 11.0}, {"member": "N", "note": "In r²SCAN the cover is unstable to its molecules at this coverage.", "r²SCAN": -12.0, "PBEsol": -14.0, "RPBE": -13.0}, {"member": "O", "r²SCAN": -21.0, "PBEsol": -22.0, "RPBE": -22.0}], "agreement": {"margin": 3.0, "all methods": {"on_each_member's_sign": {"agree": 5, "disagree": 0}, "on_each_pair's_order": {"agree": 8, "disagree": 0, "too_close_to_tell": 2}}, "PBEsol against r²SCAN": {"on_each_member's_sign": {"agree": 5, "disagree": 0}, "on_each_pair's_order": {"agree": 8, "disagree": 0, "too_close_to_tell": 2}, "mean_difference": -1.8, "mean_absolute_difference_as_percent_of_the_mean_size": 12.5, "mean_absolute_difference_in_changes_between_members_as_percent_of_their_mean_size": 7.1}, "RPBE against r²SCAN": {"on_each_member's_sign": {"agree": 5, "disagree": 0}, "on_each_pair's_order": {"agree": 8, "disagree": 0, "too_close_to_tell": 2}, "mean_difference": -1.4, "mean_absolute_difference_as_percent_of_the_mean_size": 9.7, "mean_absolute_difference_in_changes_between_members_as_percent_of_their_mean_size": 8.1}}}]}